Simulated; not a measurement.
{"property": "local vibrational modes of a defect", "host": "rutile SnO₂", "formula": "SnO2", "defect": "Zn on a site of Sn paired with an interstitial H", "symbol": "Zn_Sn–H_i", "charge": "-1", "space_group_of_the_host": "P4_2/mnm", "series": ["Local modes of an interstitial H paired with another defect, in rutile SnO₂", "Local modes of Zn_Sn–H_i in rutile SnO₂, by charge", "Local modes of Zn_Sn–H_i(-1) across hosts"], "method": "Every value is calculated by DFT, and not measured, in the plane-wave PAW program VASP 6.6.1, and is in the meta-GGA r²SCAN unless it's under another method's name. The cell has 72 sites, on the lattice of r²SCAN in our DFT code, with one mean-value k-point, a cutoff of 500 eV and the PAW files H_GW, O_GW_new, Sn_d and Zn_GW. Its charge has a uniform background, and its forces no correction for that. Each run began with a rough one in PBEsol, from neutral atoms, whose mismatch in charge can set off a BRMIX warning there. The form and spin that it starts from were the lowest at this charge in HSE06, in a search of many sites, shapes and spins in our DFT code, on an earlier build, in which this charge is stable for some Fermi levels. That leaves out states whose carrier spreads into the host's bands. Such a search misses a lower form in about 4% of cases. r²SCAN relaxed that start, and moved the light atom (H#1) by ±0.02 Å along three axes. The other force constants began as the perfect supercell's in r²SCAN, with guessed springs for new bonds. Those that a local mode needs were then calculated, by further moves along it, until at least 95% of it lay along calculated moves. That analysis is by our own code. To compare methods, the screened hybrid HSE06 and the GGAs PBEsol and RPBE were each set to relax the defect in that cell, and to move it there along the highest of those modes, up to three (only the highest of a degenerate set), allowing for a small change in their shape. All keep that one lattice. Each method's own would change its values. A stretch's anharmonic levels solve Schrödinger's equation on r²SCAN's curve along that mode alone. That leaves out its coupling to bends, rotation and the neighbours' own motion, which matters most for H between two atoms or in a strong hydrogen bond. There is no dispersion term, spin–orbit coupling, temperature or zero-point expansion of the lattice.", "lab_check": "For modes of H, r²SCAN passed a check against 43 measured lines, mostly stretches, in Si, Ge, III–V and II–VI compounds and oxides. Taking the anharmonic fundamental where one is given, it was 3.3% off on average and 12% at worst, and its changes between defects in one host were 15% off, with the right sign in all 61 that were over 3%. Ten of those stretches have only a harmonic value, which was 5% too high on average. With the same anharmonic shifts, HSE06 was about 4% off (mostly too high), PBEsol 6% (mostly too low) and RPBE 3%. Over both H and heavier atoms, 45 isotope shifts were 4.6% off. Most of the measured lines were read in abstracts, reviews and tables, and no mode in a gap of the host's bands was among them.", "known_error": "In 95 defects in oxides, nitrides and other crystals with wide gaps, a cell of about twice this size changed local modes by 0.5% on average and 2.6% at most, but for one that relaxed otherwise. A 2×2×2 k-mesh changed those of about 120 defects by 0.2% on average and 3% at most. Harder PAW files at 950 eV changed 115 defects' modes by 0.5% on average and 7% at most. Moving every atom changed three defects' by at most 0.2%. A mode near a band's edge can count as local in one cell and not in another, and one can be missed if it's weakly localised, above all in a gap, or if it lies mostly on a displaced neighbour. Under 1,000 cm⁻¹ HSE06's values, which come from its forces, are now and then rough. ", "definitions": "A local mode here lies outside the perfect crystal's phonon bands (over 1% above their top, or in a gap and 2.5% clear of them), and has at least 30% of its kinetic energy on the light atoms and their neighbours. The defect's other atoms may have modes of their own, which are given apart, and only where they were calculated and lie over 2% above the bands. The point group is that of the atoms within about 3 Å of the defect, to 0.05 Å. Modes that it makes degenerate are given as one, at their mean, since the cell's shape and its k-points can split them, and can lower the point group too. Wavenumbers are harmonic unless they're called anharmonic, and are for each element's commonest isotope. Whether a mode shows in infrared absorption or Raman scattering isn't calculated. A light atom's force constants and own wavenumbers are with every other atom held, along its three principal axes, and aren't lines of a spectrum. Its quartiles are those of the wavenumbers among which its kinetic energy along that axis is shared once all atoms move. Inside the host's bands these are rough, since they rest mostly on the perfect crystal's force constants, and are no sharp lines. A small v is a vacancy.", "notes": ["The perfect host's force constants were calculated with the PAW file Sn_d_GW in place of Sn_d."], "structure_in_r²SCAN": {"shape": "One H lies between the sites, with 1 O at 0.98 Å. One Zn lies on a 6-fold site of Sn, with 6 O at 1.97 to 2.34 Å and 1 H at 2.27 Å. Those two atoms are 2.27 Å apart.", "point_group": "C1", "atoms_Å": {"H#1": "0.000 0.000 0.000", "O#2": "0.706 0.547 0.411", "Zn#3": "-0.230 1.839 -1.307", "O#4": "-1.549 0.158 -1.154"}, "largest_force_left_eV/Å": 0.008}, "electrons_in_r²SCAN": {"net_spin_μB": 0, "least_gap_within_one_spin_at_the_k_point_eV": 2.8, "energies_of_other_net_spins_above_it_unrelaxed_eV": {"2 μB": 2.96}}, "top_of_the_host's_phonon_bands_in_r²SCAN": "774 cm⁻¹, from the force constants of a perfect cell of 120 sites. Those lack the long-range field of the longest longitudinal optical waves, which may lie higher, or in a gap. Without that field a gap among the optical bands can also close, and a mode in it then isn't listed.", "local_modes": [{"r²SCAN_wavenumber_cm⁻¹": 3410, "degeneracy": 1, "lies": "341% above the host's phonon bands", "motion": "It mainly stretches O#2–H#1.", "shares_of_its_kinetic_energy": {"H#1": 0.94, "O#2": 0.06}, "moves_for_a_longest_of_1": {"H#1": "-0.72 -0.57 -0.39", "O#2": "0.05 0.03 0.03"}, "changes_of_bonds_with_those_moves": {"H#1–O#2": 1.06}, "direction_of_H#1's_move": "67° from the c axis", "isotopes_in_r²SCAN": [{"change": "D in place of H at H#1", "wavenumber_cm⁻¹": 2483, "shift_cm⁻¹": -927.3, "ratio_of_H's_to_D's": 1.374}, {"change": "¹⁸O in place of ¹⁶O at O#2", "wavenumber_cm⁻¹": 3399, "shift_cm⁻¹": -11.1}], "anharmonic_in_r²SCAN": {"fundamental_cm⁻¹": "not given, as the stretch pulls on the neighbours too hard for one coordinate to describe it, which makes its harmonic value rough too", "change_in_O#2–H#1_in_Å_and_energy_in_eV": ["-0.260 2.873", "-0.130 0.482", "0.000 0.000", "0.130 0.249", "0.260 0.735", "0.390 1.229", "0.520 1.640"]}, "by_method_cm⁻¹": {"r²SCAN": 3410, "HSE06": 3514, "PBEsol": 3165, "RPBE": 3403}, "methods'_range_as_%_of_their_mean": 10.4}, {"r²SCAN_wavenumber_cm⁻¹": 1117, "degeneracy": 1, "lies": "44% above the host's phonon bands", "motion": "H#1 moves across its bond to O#2: a bend, or wag.", "shares_of_its_kinetic_energy": {"H#1": 0.93, "O#2": 0.06}, "moves_for_a_longest_of_1": {"H#1": "0.70 -0.62 -0.36", "O#2": "-0.04 0.04 0.03"}, "direction_of_H#1's_move": "69° from the c axis", "isotopes_in_r²SCAN": [{"change": "D in place of H at H#1", "wavenumber_cm⁻¹": 832, "shift_cm⁻¹": -285.8, "ratio_of_H's_to_D's": 1.344}, {"change": "¹⁸O in place of ¹⁶O at O#2", "wavenumber_cm⁻¹": 1114, "shift_cm⁻¹": -3.7}], "by_method_cm⁻¹": {"r²SCAN": 1117, "HSE06": 1128, "PBEsol": 1087, "RPBE": 1103}, "methods'_range_as_%_of_their_mean": 3.7}], "light_atoms_in_r²SCAN": [{"atom": "H#1", "neighbours_Å": {"O#2": 0.983}, "nearest_N_O_or_F_that_it_faces": "O#4, at 1.94 Å from it and 2.77 Å from O#2, with an angle of 141° at the H", "principal_axes": [{"axis": "-0.72 -0.57 -0.39", "force_constant_eV/Å²": 40.6, "own_wavenumber_cm⁻¹": 3309, "quartiles_cm⁻¹": [3410, 3410, 3410]}, {"axis": "-0.69 0.62 0.36", "force_constant_eV/Å²": 4.36, "own_wavenumber_cm⁻¹": 1085, "quartiles_cm⁻¹": [1120, 1120, 1120]}, {"axis": "-0.04 -0.53 0.85", "force_constant_eV/Å²": 1.81, "own_wavenumber_cm⁻¹": 698, "quartiles_cm⁻¹": [710, 730, 760]}], "harmonic_zero_point_energy_saved_by_D_meV": 90}], "bonds_by_method_Å": {"H#1–O#2": {"r²SCAN": 0.983, "HSE06": 0.978, "PBEsol": 1.004, "RPBE": 0.986}, "H#1···O#4": {"r²SCAN": 1.938, "HSE06": 1.963, "PBEsol": 1.862, "RPBE": 2.019}}, "host_crystal": {"primitive_cell_Å": ["0.0000 0.0000 3.2007", "4.7596 0.0000 0.0000", "0.0000 4.7596 0.0000"], "supercell_matrices": {"72 sites": [[-3, 0, 0], [1, -2, 0], [0, 1, 2]]}}, "run_times": ["r²SCAN relaxation, force constants and local modes, in VASP, in the small cell (73 atoms): 3,015 s on 16 vCPUs (Intel Xeon).", "HSE06 relaxation and displacements, in VASP, in the small cell (73 atoms): 1,745 s on 32 vCPUs (AMD EPYC).", "PBEsol relaxation and displacements, in VASP, in the small cell (73 atoms): 518 s on 16 vCPUs (Intel Xeon).", "RPBE relaxation and displacements, in VASP, in the small cell (73 atoms): 557 s on 16 vCPUs (AMD EPYC).", "r²SCAN single point at another spin, in VASP, in the small cell (73 atoms): 172 s on 16 vCPUs (AMD EPYC)."]}